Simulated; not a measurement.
{"title": "Diffusion of Mo through Ni₃Si, as an interstitial", "series": ["Guests in Ni₃Si, between the sites", "Mo in silicides, between the sites"], "method": "Plane-wave PAW DFT in our DFT code, in a neutral periodic cell of the ideal crystal, of fixed size, at 0 K, with no zero-point energy or spin–orbit coupling. The learned potential PET-MAD-S 1.6 proposed starting structures, and gives none of the values. r²SCAN relaxed them with quicker settings: a 2×2×2 k-mesh, a smearing of 0.2 eV, coarser grids, larger cores for a host's late metals, and plane waves that fade out around 390 eV. r²SCAN's energies are single points at those structures, on a 7×7×7 mesh (interpolated from a coarser one) with that cutoff at 510 eV and a search for lower electronic and magnetic states, and are extrapolated from a smearing of 0.1 eV to none. PBEsol, RPBE and optB86b-vdW gave single points on the coarse mesh, with spin only where r²SCAN has moments and with those structures stretched to each one's own lattice, and take r²SCAN's correction for the mesh.", "search": "The potential found 13 forms and tried 99 paths between them. r²SCAN then made 35 relaxations, screened the saddles that could matter by single points, and made 24 climbing-image elastic bands, from bent starts. No saddle's vibrations were calculated. The search lets the guest push out a host atom that stays near, but adds no other defect to the ideal crystal. This is diffusion through the perfect lattice, while in a real film grain boundaries are often much faster.", "definitions": "The migration barrier is the highest saddle of the lowest path found on which the guest can travel without end, over the defect's lowest form. The highest saddle over the guest's own element is the solution energy plus the barrier. The guest comes from body-centred cubic Mo. A relaxation volume is by how much the defect would swell a free crystal, and directions are on the conventional cell's three axes.", "known_errors": "Interstitials' barriers in compounds haven't been checked against measurements. In tests, a final mesh 1.6 times as dense moved 9 barriers by 0.01 eV on average (0.4% of their size, and 0.03 eV at most), and 21 vacancies' formation energies by 0.03 eV on average (1.4% of their size, and 0.13 eV at most). Cells of twice the size moved 14 barriers by 0.09 eV on average (3.0% of their size, and 0.39 eV at most), and 12 vacancies' formation energies by 0.07 eV on average (2.3% of their size, and 0.29 eV at most). VASP in our DFT code's place moved 7 barriers by 0.01 eV on average (0.3% of their size, and 0.02 eV at most), and 4 vacancies' formation energies by 0.01 eV on average (0.3% of their size, and 0.02 eV at most). The search can miss a lower path or form. Of 53 routes that a test searched again, twice as hard and with other potentials, 4 ended with a saddle or a resting form over 0.1 eV lower, and 2 with one that much higher, by up to 23% of the barrier. ", "host": {"name": "Ni₃Si", "structure": "Cu₃Au type", "space_group": "Pm-3m (221)", "r²SCAN lattice constants, Å": [3.464, 3.464, 3.464], "r²SCAN bulk modulus, GPa": 240, "supercell": "108 sites, at least 10.39 Å from their images", "formation energy, eV per atom": {"r²SCAN": -0.43, "PBEsol": -0.53, "RPBE": -0.43, "optB86b-vdW": -0.45}, "r²SCAN mean Bader charges, e": {"Ni": -0.16, "Si": 0.47}, "r²SCAN chemical potentials, in eV from the pure elements'": {"Ni-rich": {"Ni": 0.0, "Si": -1.74}, "Si-rich": {"Ni": -0.58, "Si": 0.0}}}, "values": {"migration barrier, eV": {"r²SCAN": 1.64, "PBEsol": 1.59, "RPBE": 1.34, "optB86b-vdW": 1.42}, "solution energy, eV": {"r²SCAN": 4.98, "PBEsol": 4.89, "RPBE": 4.26, "optB86b-vdW": 4.49}, "highest saddle over the guest's own element, eV": {"r²SCAN": 6.62, "PBEsol": 6.49, "RPBE": 5.6, "optB86b-vdW": 5.91}, "directions": "That barrier is for travel in all three dimensions.", "agreement": "r²SCAN, PBEsol, RPBE and optB86b-vdW put the migration barrier from 1.34 to 1.64 eV, a spread of 18% of r²SCAN's value."}, "rates": {"about": "Each is log₁₀ of a rate in s⁻¹, as ν exp(−E/kT) with that functional's energy. ν is 4.4 THz, the frequency in a sine-shaped well of the limiting hop's r²SCAN height, length and mass. That leaves out the entropy and the number of equivalent hops, which can add two or more decades, and an error of 0.1 eV is 0.75 decades at 400 °C.", "one interstitial's passages over the highest saddle": {"100 °C": {"r²SCAN": -9.5, "PBEsol": -8.9, "RPBE": -5.5, "optB86b-vdW": -6.5}, "400 °C": {"r²SCAN": 0.4, "PBEsol": 0.7, "RPBE": 2.6, "optB86b-vdW": 2.0}, "800 °C": {"r²SCAN": 5.0, "PBEsol": 5.2, "RPBE": 6.3, "optB86b-vdW": 6.0}}}, "the lowest form, in r²SCAN": {"form": "The guest is on a site of Ni, 0.18 Å from its centre. Empty or shared site: Ni (2.3 Å from the guest). An atom of Ni (2.5 Å from the guest) lies off the sites, 2.08 Å from an atom of Ni. An atom of Ni (2.5 Å from the guest) lies off the sites, 2.08 Å from an atom of Ni.", "guest's nearest atoms' distances, Å": {"Ni": [2.51, 2.51, 2.51, 2.53, 2.53, 2.57, 2.59, 2.59, 2.6, 3.23], "Si": [2.61, 2.61, 2.63, 2.63]}, "guest's Bader charge, e": 0.74, "guest's Bader volume, Å³": 12.6, "guest's moment, μB": 0.14, "relaxation volume, Å³": 25.4, "atoms around the guest (x y z from it, Å)": "Ni -1.61 0.00 1.92; Ni -1.62 1.88 0.38; Ni -1.62 -1.87 0.38; Ni -1.58 1.04 -1.68; Ni -1.58 -1.04 -1.68; Ni 1.96 0.00 -1.66; Ni 1.90 -1.75 0.09; Ni 1.90 1.75 0.09; Ni 1.86 0.00 1.82; Si 0.40 1.91 -1.73; Si 0.40 -1.91 -1.73; Si 0.17 -1.80 1.91; Si 0.17 1.80 1.91; Ni -3.23 0.00 0.02; Ni 0.11 0.00 -3.28; Ni 0.17 -3.47 0.10; Ni 0.17 3.47 0.10"}, "the highest saddle, in r²SCAN": {"on a hop in which": "an atom of Ni moves 1.32 Å and the guest moves 1.22 Å", "guest's nearest atoms' distances, Å": {"Ni": [2.14, 2.23, 2.33, 2.45, 2.54, 2.54, 2.76, 2.76], "Si": [2.34, 2.34]}, "guest's Bader charge, e": 0.32, "guest's Bader volume, Å³": 13.0, "guest's moment, μB": 0.0, "relaxation volume, Å³": 29.0, "atoms around the guest (x y z from it, Å)": "Ni 0.48 2.09 0.00; Ni -2.10 -0.76 0.00; Ni 2.17 -0.84 0.00; Si 0.30 -0.88 2.15; Si 0.30 -0.88 -2.15; Ni 0.23 -2.44 0.00; Ni -1.54 1.00 1.75; Ni -1.54 1.00 -1.75; Ni 1.94 0.97 -1.71; Ni 1.94 0.97 1.71; Ni -1.64 2.79 0.00; Ni -1.49 -2.43 1.74; Ni -1.49 -2.43 -1.74; Si 0.19 2.83 -1.99; Si 0.19 2.83 1.99"}, "path": {"about": "Energies here are r²SCAN's with the quicker settings, over form A, which is the lowest with the final ones. These hops can be repeated without end, and each round advances the guest by 2.45 Å along [1 0 -1] on average.", "forms": {"A": {"energy, eV": 0.0, "form": "The guest is on a site of Ni, 0.18 Å from its centre. Empty or shared site: Ni (2.3 Å from the guest). An atom of Ni (2.5 Å from the guest) lies off the sites, 2.08 Å from an atom of Ni. An atom of Ni (2.5 Å from the guest) lies off the sites, 2.08 Å from an atom of Ni."}, "B": {"energy, eV": 0.43, "form": "The guest is on a site of Ni, 0.04 Å from its centre. Empty or shared site: Ni (3.5 Å from the guest). An atom of Ni (3.7 Å from the guest) lies off the sites, 2.03 Å from an atom of Ni. An atom of Ni (3.7 Å from the guest) lies off the sites, 2.03 Å from an atom of Ni."}, "C": {"energy, eV": 0.72, "form": "The guest is on a site of Ni, 0.26 Å from its centre. Empty or shared site: Ni (2.7 Å from the guest). An atom of Ni (2.2 Å from the guest) lies off the sites, 2.03 Å from an atom of Ni. An atom of Ni (3.5 Å from the guest) lies off the sites, 2.03 Å from an atom of Ni."}, "D": {"energy, eV": 1.53, "form": "The guest lies off the sites, 1.47 Å from the nearest. Empty or shared sites: Ni (1.5 Å from the guest), Ni (1.5 Å from the guest). An atom of Ni (2.2 Å from the guest) lies off the sites, 2.19 Å from an atom of Si. An atom of Ni (2.2 Å from the guest) lies off the sites, 2.19 Å from an atom of Si."}, "E": {"energy, eV": 0.28, "form": "The guest is on a site of Ni, 0.06 Å from its centre. Empty or shared site: Ni (3.4 Å from the guest). An atom of Ni (2.4 Å from the guest) lies off the sites, 2.03 Å from an atom of Ni. An atom of Ni (4.5 Å from the guest) lies off the sites, 2.03 Å from an atom of Ni."}}, "hops": [{"from": "A", "to": "B", "in which": "an atom of Ni moves 2.17 Å, an atom of Ni moves 1.09 Å and an atom of Ni moves 1.08 Å", "top, eV": 1.56}, {"from": "B", "to": "C", "in which": "an atom of Ni moves 0.98 Å", "top, eV": 0.82}, {"from": "C", "to": "D", "in which": "an atom of Ni moves 1.32 Å and the guest moves 1.22 Å", "top, eV": 1.7}, {"from": "D", "to": "C", "in which": "an atom of Ni moves 1.32 Å and the guest moves 1.22 Å", "top, eV": 1.7}, {"from": "C", "to": "E", "in which": "an atom of Ni moves 1.0 Å", "top, eV": 0.73}, {"from": "E", "to": "C", "in which": "an atom of Ni moves 1.0 Å", "top, eV": 0.73}, {"from": "C", "to": "B", "in which": "an atom of Ni moves 0.98 Å", "top, eV": 0.82}, {"from": "B", "to": "A", "in which": "an atom of Ni moves 2.17 Å, an atom of Ni moves 1.09 Å and an atom of Ni moves 1.08 Å", "top, eV": 1.56}]}, "run_times": ["r²SCAN relaxation of the perfect supercell, in our DFT code (108 atoms): 38 s on 16 vCPUs (AMD EPYC).", "r²SCAN single points at the full cutoff, on the fine mesh with a search for lower electronic states, and on the coarse mesh, in our DFT code, 4 runs (108 to 109 atoms): 53 to 80 s each on one H100.", "single points in PBEsol, RPBE, optB86b-vdW, in our DFT code, 2 runs (108 to 109 atoms): 28 to 37 s each on one H100.", "relaxations of a reference crystal or molecule in each functional, in our DFT code, 8 runs (1 to 8 atoms): 6 to 20 s each on 8 vCPUs (AMD EPYC).", "a search for forms and paths with the learned potential PET-MAD-S 1.6, which only proposes structures (109 atoms): 3,926 s on 8 vCPUs (Intel Xeon).", "a stretch of the search for the lowest path, which is many r²SCAN relaxations and elastic bands, in our DFT code (109 atoms): 514 s on one H100."]}